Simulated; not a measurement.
{"material": "Pnma BiCuS₂(001) on Cmcm SnSe(010)", "family": "junctions of semiconductors and insulators", "design": {"substrate": "SnSe Cmcm", "film": "BiCuS2", "fit": 1}, "method": "One abrupt interface between two stoichiometric slabs in vacuum, at 0 K, with the film strained to the substrate. Indices are on the axes of each space group's standard setting. Each crystal was relaxed beforehand in r²SCAN+rVV10 in VASP. The learned potential PET-MAD ranked its faces and endings, and with D3 chose the arrangement, and but for magnetic metals and some other magnets set the film's thinning and inner displacements and each slab's far face, which DFT holds as they are. r²SCAN+rVV10 in our DFT code (PAW, 480 eV, dipole correction) relaxed up to 6 Å on each side of the interface, and the same atoms of each slab alone, for up to three pairs of endings. The values are those of the pair with the highest work of separation less the cost of its two cuts, which is the potential's less what the bare slabs gain in DFT. Band edges are those of the unstrained bulk crystals in HSE06, plus any spin–orbit shift, lined up by the atoms' potentials in each slab's middle, and followed to the interface along any field there. The spin–orbit shifts of BiCuS₂ are HSE06's own, on that build. They're how far the whole zone's edges move, against the mean potential, when the coupling is turned on. The spin–orbit shifts of SnSe are from r²SCAN in VASP.", "check_against_measurements": {"summary": "The valence offsets were compared with published measurements on 103 pairs, whatever face was measured, and the conduction offsets on 40, many of them derived from measured gaps. They were 0.91 and 0.93 eV off (root mean square). Half of the valence offsets were within 0.38 eV, but 19 missed by over 1 eV, and the worst by 3.9 eV. Sorted afterwards, those with a face that is said to be made neutral by a partly filled plane, or with a warning of a field, did no better than predicting no change, and those with a gap of over 6 eV were about 1.2 eV off. The work and the dipole are unchecked. About a fifth of the library was added after this comparison: most of its magnets, ordered alloys and semimetals, every crystal of over 24 atoms, and those with Pr, Nd or a noble gas.", "properties": {"valence offset": {"bar": "missed, with a mean error in a change of 0.92 eV, against a bar of 0.35 and 1.76 for predicting no change", "least_change_taken_as_resolved": "0.95 eV"}, "conduction offset": {"bar": "missed, with a mean error in a change of 0.70 eV, against a bar of 0.35 and 1.42 for predicting no change", "least_change_taken_as_resolved": "0.95 eV"}}}, "known_limit": "Our DFT code often warns that a k-mesh, which is shifted off Γ, lacks the crystal's symmetry. For 107 bulk crystals with that warning, the HSE06 gaps were within 0.1 eV of VASP's. Its effect on the slabs is untested.", "warnings": ["Nothing tests how far the two crystals would react in time, or whether this interface could be grown. Other faces, endings or oxygen contents can give very different values."], "caution": "Some of these results are doubtful; see the notes after them.", "substrate": {"formula": "SnSe", "space_group": "Cmcm", "lattice_lengths_A": [4.255, 11.738, 4.228], "face": "(010)", "cells_in_the_ending": 1, "outer_planes_before_relaxing": "SnSe, SnSe at 2.8 Å", "on_the_relaxed_bare_face": "each element's outermost atom lies at a depth of 0.0 Å for Sn and 0.3 Å for Se", "hse06_gap_eV": 0.49, "r2scan_rvv10_gap_without_spin_orbit_coupling_eV": 0.32, "spin_orbit_coupling_included": true, "bare_ionisation_energy_eV": 4.44, "bare_electron_affinity_eV": 3.96}, "film": {"formula": "BiCuS2", "space_group": "Pnma", "lattice_lengths_A": [6.179, 3.892, 14.384], "face": "(001)", "cells_in_the_ending": 1, "outer_planes_before_relaxing": "CuS, S at 1.2 Å, Bi at 1.7 Å", "on_the_relaxed_bare_face": "each element's outermost atom lies at a depth of 0.0 Å for S, 0.7 Å for Cu and 1.7 Å for Bi", "note": "The lattice lengths are the unstrained crystal's, and the bare levels the strained film's.", "hse06_gap_eV": 1.08, "r2scan_rvv10_gap_without_spin_orbit_coupling_eV": 0.73, "spin_orbit_coupling_included": true, "bare_ionisation_energy_eV": 5.99, "bare_electron_affinity_eV": 4.91}, "fit": "3 cells of BiCuS₂(001) on 4 of SnSe(010), with [100] along [101], in 72.0 Å² and 160 atoms; the film is strained by +2.8% and −2.9% in the plane and −0.4% along its normal", "values": {"valence_offset_eV": -1.05, "conduction_offset_eV": -0.45, "work_of_separation_J_per_m2": 0.4, "shortest_distance_across_A": 2.58, "interface_dipole_eV": 0.5, "alignment": "staggered (type II), with the lower conduction edge in BiCuS₂ and the higher valence edge in SnSe"}, "standard_errors": {}, "definitions": {"valence_offset_eV": "The film's valence edge less the substrate's.", "conduction_offset_eV": "The film's conduction edge less the substrate's.", "work_of_separation_J_per_m2": "The energy to part the interface into two relaxed slabs, with the film still strained.", "shortest_distance_across_A": "The shortest distance between an atom of the substrate and one of the film.", "interface_dipole_eV": "How far joining raises the film's levels against the substrate's, from where a common vacuum level puts them."}, "search": ["the learned potential PET-MAD, with D3's dispersion, relaxed 32 placings, and has a work of separation of 0.42 J/m² for this one", "SnSe ends, before relaxing and in one cell of its face, in SnSe, SnSe at 2.8 Å", "BiCuS₂ ends, before relaxing and in one cell of its face, in CuS, S at 1.2 Å, Bi at 1.7 Å"], "other_endings": [], "bonding": "shortest distance across 2.58 Å (Cu–Se, the film's atom first); contacts within 1.17 times their covalent radii and 0.7 Å of both atoms' shortest: Cu–Se 1.4 per nm² at 2.58 Å, Cu–Sn 2.8 per nm² at 2.87–3.02 Å", "structure": {"cell_A": [[4.228, 4.255, 0.0], [-8.457, 8.51, 0.0], [0.0, 0.0, 64.0]], "symbols": "Sn Se Se Sn Sn Se Se Sn Sn Se Se Sn Sn Se Se Sn Sn Se Se Sn Sn Se Se Sn Sn Se Se Sn Sn Se Se Sn Sn Se Se Sn Sn Se Se Sn Sn Se Se Sn Sn Se Se Sn Sn Se Se Sn Sn Se Se Sn Sn Se Se Sn Sn Se Se Sn S Cu S Bi Bi S Cu S S Cu S Bi Bi S Cu S S Cu S Bi Bi S Cu S S Cu S Bi Bi S Cu S S Cu S Bi Bi S Cu S S Cu S Bi Bi S Cu S S Cu S Bi Bi S Cu S S Cu S Bi Bi S Cu S S Cu S Bi Bi S Cu S S Cu S Bi Bi S Cu S S Cu S Bi Bi S Cu S S Cu S Bi Bi S Cu S", "substrate_atoms": 64, "positions_from_the_learned_potential_A": [[-3.31, 4.09, 6.95], [-1.04, 6.31, 7.2], [-3.16, 4.18, 9.65], [-1.21, 6.19, 9.9], [-3.17, 6.38, 12.89], [-1.06, 4.26, 13.14], [-3.17, 6.38, 15.6], [-1.06, 4.26, 15.84], [-3.17, 4.26, 18.76], [-1.06, 6.38, 19.0], [-3.17, 4.26, 21.46], [-1.06, 6.38, 21.71], [-2.94, 6.7, 24.65], [-1.0, 8.7, 25.08], [-2.93, 6.42, 27.33], [-0.91, 4.44, 27.48], [-3.31, 8.34, 6.95], [-5.26, 6.31, 7.2], [-3.16, 8.43, 9.65], [-5.44, 6.19, 9.9], [-3.17, 10.64, 12.89], [-1.06, 8.51, 13.14], [-3.17, 10.64, 15.6], [-1.06, 8.51, 15.84], [-3.17, 8.51, 18.76], [-5.29, 6.38, 19.0], [-3.17, 8.51, 21.46], [-5.29, 6.38, 21.71], [-2.83, 10.82, 24.72], [-5.08, 8.52, 24.9], [-3.12, 10.81, 27.44], [-0.72, 8.8, 27.81], [-7.54, 8.34, 6.95], [-5.26, 10.57, 7.2], [-7.38, 8.43, 9.65], [-5.44, 10.45, 9.9], [1.06, 2.13, 12.89], [-5.29, 8.51, 13.14], [1.06, 2.13, 15.6], [-5.29, 8.51, 15.84], [-7.4, 8.51, 18.76], [-5.29, 10.64, 19.0], [-7.4, 8.51, 21.46], [-5.29, 10.64, 21.71], [1.26, 2.43, 24.6], [3.19, 4.43, 25.04], [1.22, 2.16, 27.28], [-5.12, 8.79, 27.62], [0.92, 4.09, 6.95], [-1.04, 2.06, 7.2], [1.07, 4.18, 9.65], [-1.21, 1.94, 9.9], [1.06, 6.38, 12.89], [3.17, 4.26, 13.14], [1.06, 6.38, 15.6], [3.17, 4.26, 15.84], [1.06, 4.26, 18.76], [-1.06, 2.13, 19.0], [1.06, 4.26, 21.46], [-1.06, 2.13, 21.71], [1.39, 6.58, 24.85], [-0.86, 4.27, 24.71], [1.26, 6.72, 27.72], [3.52, 4.43, 27.77], [-4.11, 12.47, 57.05], [-6.86, 9.72, 56.36], [-4.82, 8.93, 55.89], [-3.05, 10.7, 55.37], [-6.75, 9.84, 53.39], [-4.97, 11.61, 52.91], [-3.13, 10.62, 51.88], [-5.78, 7.98, 51.77], [-3.66, 10.11, 49.72], [-5.24, 8.49, 49.6], [-7.11, 9.46, 48.58], [-4.66, 11.96, 48.04], [-5.15, 8.57, 46.27], [-2.7, 11.07, 45.74], [-4.57, 12.03, 44.72], [-6.15, 10.42, 44.6], [-4.04, 12.54, 42.55], [-6.69, 9.91, 42.44], [-4.81, 8.94, 41.42], [-3.03, 10.69, 40.88], [-6.77, 9.83, 39.11], [-5.0, 11.58, 38.58], [-3.13, 10.62, 37.55], [-5.78, 7.98, 37.44], [-3.66, 10.11, 35.39], [-5.24, 8.49, 35.28], [-7.12, 9.46, 34.28], [-4.66, 11.95, 33.75], [-5.14, 8.6, 32.01], [-2.65, 11.1, 31.28], [-4.64, 12.01, 30.62], [-6.15, 10.38, 30.34], [1.53, 6.79, 57.05], [-1.23, 4.05, 56.36], [0.82, 3.26, 55.89], [2.59, 5.03, 55.37], [-1.11, 4.17, 53.39], [0.66, 5.94, 52.91], [2.51, 4.94, 51.88], [-0.14, 2.31, 51.77], [1.97, 4.43, 49.72], [0.39, 2.82, 49.6], [-1.47, 3.78, 48.58], [0.98, 6.28, 48.04], [0.49, 2.9, 46.27], [2.94, 5.4, 45.74], [1.07, 6.36, 44.72], [-0.51, 4.74, 44.6], [1.6, 6.87, 42.55], [-1.05, 4.23, 42.44], [0.82, 3.27, 41.42], [2.6, 5.02, 40.88], [-1.14, 4.16, 39.11], [0.64, 5.91, 38.58], [2.51, 4.94, 37.55], [-0.14, 2.31, 37.44], [1.97, 4.43, 35.39], [0.39, 2.82, 35.28], [-1.48, 3.78, 34.28], [0.98, 6.28, 33.71], [0.5, 2.92, 31.99], [2.95, 5.46, 31.32], [1.06, 6.36, 30.35], [-0.53, 4.75, 30.34], [-1.29, 9.63, 57.05], [-4.04, 6.88, 56.36], [-2.0, 6.1, 55.89], [-0.23, 7.87, 55.37], [-3.93, 7.01, 53.39], [-2.16, 8.77, 52.91], [-0.31, 7.78, 51.88], [-2.96, 5.14, 51.77], [-0.84, 7.27, 49.72], [-2.43, 5.65, 49.6], [-4.29, 6.62, 48.58], [-1.84, 9.12, 48.04], [-2.33, 5.74, 46.27], [0.12, 8.24, 45.74], [-1.75, 9.2, 44.72], [-3.33, 7.58, 44.6], [-1.22, 9.7, 42.55], [-3.87, 7.07, 42.44], [-2.0, 6.11, 41.42], [-0.22, 7.85, 40.88], [-3.96, 6.99, 39.11], [-2.18, 8.75, 38.58], [-0.31, 7.78, 37.55], [-2.96, 5.14, 37.44], [-0.84, 7.27, 35.39], [-2.43, 5.65, 35.28], [-4.3, 6.61, 34.29], [-1.84, 9.11, 33.75], [-2.33, 5.79, 32.0], [0.19, 8.25, 31.33], [-1.76, 9.11, 30.56], [-3.38, 7.59, 30.33]], "relaxed_positions_A": [[-3.31, 4.09, 6.95], [-1.04, 6.31, 7.2], [-3.16, 4.18, 9.65], [-1.21, 6.19, 9.9], [-3.17, 6.38, 12.89], [-1.06, 4.26, 13.14], [-3.17, 6.38, 15.6], [-1.06, 4.26, 15.84], [-3.17, 4.26, 18.76], [-1.06, 6.38, 19.0], [-3.17, 4.26, 21.46], [-1.06, 6.38, 21.71], [-2.99, 6.7, 24.61], [-1.02, 8.65, 25.11], [-3.02, 6.46, 27.29], [-0.92, 4.44, 27.47], [-3.31, 8.34, 6.95], [-5.26, 6.31, 7.2], [-3.16, 8.43, 9.65], [-5.44, 6.19, 9.9], [-3.17, 10.64, 12.89], [-1.06, 8.51, 13.14], [-3.17, 10.64, 15.6], [-1.06, 8.51, 15.84], [-3.17, 8.51, 18.76], [-5.29, 6.38, 19.0], [-3.17, 8.51, 21.46], [-5.29, 6.38, 21.71], [-2.89, 10.83, 24.7], [-5.16, 8.56, 24.87], [-3.13, 10.78, 27.41], [-0.75, 8.84, 27.83], [-7.54, 8.34, 6.95], [-5.26, 10.57, 7.2], [-7.38, 8.43, 9.65], [-5.44, 10.45, 9.9], [1.06, 2.13, 12.89], [-5.29, 8.51, 13.14], [1.06, 2.13, 15.6], [-5.29, 8.51, 15.84], [-7.4, 8.51, 18.76], [-5.29, 10.64, 19.0], [-7.4, 8.51, 21.46], [-5.29, 10.64, 21.71], [1.22, 2.43, 24.58], [3.17, 4.4, 25.07], [1.16, 2.17, 27.27], [-5.12, 8.76, 27.6], [0.92, 4.09, 6.95], [-1.04, 2.06, 7.2], [1.07, 4.18, 9.65], [-1.21, 1.94, 9.9], [1.06, 6.38, 12.89], [3.17, 4.26, 13.14], [1.06, 6.38, 15.6], [3.17, 4.26, 15.84], [1.06, 4.26, 18.76], [-1.06, 2.13, 19.0], [1.06, 4.26, 21.46], [-1.06, 2.13, 21.71], [1.34, 6.6, 24.84], [-0.94, 4.31, 24.7], [1.21, 6.69, 27.73], [3.52, 4.43, 27.78], [-4.11, 12.47, 57.08], [-6.86, 9.72, 56.39], [-4.82, 8.93, 55.92], [-3.05, 10.7, 55.41], [-6.75, 9.84, 53.43], [-4.98, 11.61, 52.95], [-3.13, 10.61, 51.91], [-5.78, 7.98, 51.8], [-3.66, 10.11, 49.75], [-5.25, 8.49, 49.64], [-7.11, 9.45, 48.61], [-4.66, 11.96, 48.08], [-5.15, 8.57, 46.31], [-2.7, 11.07, 45.77], [-4.57, 12.03, 44.75], [-6.15, 10.42, 44.64], [-4.04, 12.54, 42.59], [-6.69, 9.9, 42.48], [-4.81, 8.94, 41.45], [-3.03, 10.69, 40.91], [-6.77, 9.83, 39.15], [-5.0, 11.58, 38.61], [-3.13, 10.61, 37.58], [-5.78, 7.98, 37.47], [-3.66, 10.11, 35.42], [-5.25, 8.49, 35.31], [-7.12, 9.45, 34.32], [-4.66, 11.95, 33.78], [-5.15, 8.58, 31.98], [-2.66, 11.07, 31.26], [-4.66, 12.01, 30.64], [-6.17, 10.37, 30.33], [1.53, 6.79, 57.08], [-1.23, 4.04, 56.39], [0.82, 3.26, 55.92], [2.59, 5.03, 55.41], [-1.11, 4.17, 53.43], [0.66, 5.93, 52.95], [2.51, 4.94, 51.91], [-0.14, 2.31, 51.8], [1.97, 4.43, 49.75], [0.39, 2.81, 49.64], [-1.47, 3.78, 48.61], [0.98, 6.28, 48.08], [0.49, 2.9, 46.31], [2.94, 5.4, 45.77], [1.07, 6.36, 44.75], [-0.51, 4.74, 44.64], [1.6, 6.86, 42.59], [-1.05, 4.23, 42.48], [0.82, 3.27, 41.45], [2.6, 5.02, 40.91], [-1.14, 4.15, 39.15], [0.64, 5.91, 38.61], [2.51, 4.94, 37.58], [-0.14, 2.31, 37.47], [1.97, 4.43, 35.42], [0.39, 2.81, 35.31], [-1.47, 3.78, 34.3], [0.99, 6.29, 33.72], [0.5, 2.9, 32.0], [2.91, 5.46, 31.35], [1.06, 6.36, 30.28], [-0.53, 4.74, 30.37], [-1.29, 9.63, 57.08], [-4.04, 6.88, 56.39], [-2.0, 6.09, 55.92], [-0.23, 7.87, 55.41], [-3.93, 7.01, 53.43], [-2.16, 8.77, 52.95], [-0.31, 7.78, 51.91], [-2.96, 5.14, 51.8], [-0.85, 7.27, 49.75], [-2.43, 5.65, 49.64], [-4.29, 6.62, 48.61], [-1.84, 9.12, 48.08], [-2.33, 5.73, 46.31], [0.12, 8.23, 45.77], [-1.75, 9.2, 44.75], [-3.33, 7.58, 44.64], [-1.22, 9.7, 42.59], [-3.87, 7.07, 42.48], [-2.0, 6.1, 41.45], [-0.22, 7.85, 40.91], [-3.96, 6.99, 39.15], [-2.18, 8.74, 38.61], [-0.31, 7.78, 37.58], [-2.96, 5.14, 37.47], [-0.85, 7.27, 35.42], [-2.43, 5.65, 35.31], [-4.3, 6.61, 34.32], [-1.83, 9.11, 33.77], [-2.35, 5.78, 32.01], [0.18, 8.21, 31.38], [-1.73, 9.09, 30.51], [-3.38, 7.56, 30.33]], "largest_force_eV_per_A": 0.05}, "notes_on_the_results": {"warnings": ["The comparison with measurements had no search of the whole zone, and took every spin–orbit shift from r²SCAN, so it doesn't test how the edges of BiCuS₂ are found here."]}, "run_times": ["structure search with the learned potential PET-MAD and D3 (160 atoms): 281 s on 16 vCPUs (AMD EPYC).", "r²SCAN+rVV10 potentials and edges of a bulk crystal in our DFT code, 2 runs (4 to 16 atoms): 6 to 9 s each on 16 vCPUs (AMD EPYC).", "HSE06 band edges of a bulk crystal in our DFT code (4 atoms): 9 s on 16 vCPUs (AMD EPYC).", "HSE06 band edges of a bulk crystal in our DFT code (16 atoms): 8 s on 60 vCPUs (AMD EPYC).", "r²SCAN+rVV10 relaxation of a slab in our DFT code, 3 runs (64 to 160 atoms): 167 to 1,036 s each on 16 vCPUs (AMD EPYC).", "r²SCAN+rVV10 single point of a slab in our DFT code, 3 runs (64 to 160 atoms): 89 to 350 s each on 16 vCPUs (AMD EPYC).", "HSE06 band edges of SnSe, at listed points and over the zone, in our DFT code (4 atoms): 21 s on 16 vCPUs (Intel Xeon).", "HSE06 band edges of BiCuS₂, at listed points and over the zone, in our DFT code (16 atoms): 25 s on 16 vCPUs (AMD EPYC).", "HSE06 band edges of BiCuS₂ over the zone, without and with spin–orbit coupling, each started from r²SCAN, in our DFT code (16 atoms): 782 s on 16 vCPUs (Intel Xeon)."]}